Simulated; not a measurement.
{"formula": "LaAs5", "space_group": "P2_1/m", "property": "Bader charges", "method": {"name": "r²SCAN, with Bader's analysis of the density", "program": "our DFT code", "known_error": "In our tests on over 100 crystals, our DFT code's and VASP's mean charges of an element differed by 0.01 e in the median, and by about 0.3 e at most, in perchlorates, where our DFT code's match a calculation with all the electrons."}, "notes": ["Sites are numbered by element in the order of the structure's list, and are given only where an element's atoms differ by 0.05 e or more.", "A Bader charge is not an oxidation state: in a salt it's usually smaller, and in an alloy it also counts how the atoms share the space.", "Our own script averages the atoms' charges, and gives any maximum of the density on a bond between two like atoms of a non-metal or metalloid to those atoms."], "caution": "The crystal's structure or ground state is in some doubt; see the notes after the results.", "values": {"mean_charges_e": {"La": 1.72, "As": -0.34}, "charges_of_unlike_sites_e": {"As1": -0.52, "As2": -0.54, "As3": -0.51, "As4": -0.45, "As5": -0.15, "As6": -0.08}, "mean_basin_volumes_Å3": {"La": 23.2, "As": 25.3}}, "structure": {"cell": {"a": 5.926, "b": 10.431, "c": 10.048, "beta": 105.26}, "sites": [["La", "2e", 0.0907, 0.25, 0.4465], ["La", "2e", 0.1451, 0.25, 0.988], ["As", "2e", 0.5521, 0.25, 0.3516], ["As", "2e", 0.6012, 0.25, 0.8754], ["As", "4f", 0.0693, 0.536, 0.846], ["As", "4f", 0.1383, 0.5447, 0.3824], ["As", "4f", 0.4563, 0.5824, 0.8201], ["As", "4f", 0.4942, 0.5999, 0.3199]], "relaxed_in": "r²SCAN", "starting_structure": "a guess, made by putting other elements into another crystal's structure, and relaxing or resizing it with learned potentials"}, "ground_state": {"method": "r²SCAN", "program": "our DFT code", "energy_above_hull_meV_per_atom": 27, "magnetic_order": "none"}, "notes_on_the_results": {"notes": ["The remaining notes are on the crystal's structure and ground state.", "The crystal's distortion is lost on k-points that miss the zone's boundary, so those of its relaxation were chosen to include that boundary. In our tests on four trihalides with paired chains, that left the semilocal gap about 0.1 eV too wide.", "In r²SCAN, a gap as narrow as this crystal's is often half the real one, or less."]}, "run_times": {"this_property": ["Our DFT code, r²SCAN single point with Bader charges (24 atoms, 96 k-points): 44 s on 16 vCPUs (Intel Xeon)."]}}